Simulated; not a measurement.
{"property": "how strain changes a point defect's energies", "host": "wurtzite GaN", "formula": "GaN", "defect": "W on a site of Ga", "symbol": "W_Ga", "method": "Plane-wave PAW DFT, in a supercell of 300 sites with one k-point at Γ, Gaussian smearing of 0.01 eV and no symmetry, at 0 K and without vibrations, dispersion or spin–orbit coupling. Each charge starts from its own lowest site, structure and spin, which a search of many sites, rebonded shapes and random moves had found in r²SCAN and HSE06, without strain. HSE06 relaxed the atoms to 0.005 eV/Å without strain, and to 0.01 at each strain of the series. DD-r²SCAN and r²SCAN each moved the atoms again, without strain. Each method has its own lattice and elastic constants, and its cutoff's middle is 510 eV in HSE06, 570 eV in DD-r²SCAN and 570 eV in r²SCAN. DD-r²SCAN is a dielectric-dependent global hybrid on r²SCAN, whose 18.4% of exact exchange is the inverse of r²SCAN's optical permittivity. G₀W₀ gives only the slope of the host's gap, on r²SCAN's orbitals and lattice and among 6×6×2 k-points, and warned that its gap or screening isn't converged. Each relaxed cell was searched for lower electronic states, with an open shell's net spin held. A strained one starts from the unstrained structure and magnetic order, so another form may come lower under strain. Dipoles come from the stress less the perfect supercell's, averaged over the defect's own symmetry. Charged formation energies have Kumagai and Oba's correction, with r²SCAN's static permittivity and its slope in the strain. Their dipoles take the band edge's own slope, in place of the program's estimated offset.", "known_error": "Against measurements, and as a share of their mean size, HSE06 missed the volumes of 12 dopants in Si, Ge, GaAs and diamond by 20% on average, the pressure shifts of 16 levels in Si, Ge, GaAs and InP by 19%, and the traceless dipoles of 6 defects in Si and diamond by 26%, with every clear sign right. Most of those levels' shifts are largely the band's own. No other host was checked, and so no oxide or nitride.", "definitions": "Strain and stress are positive in tension. The conventional cell's a lies along x and its b in the plane of x and y, and tensors are listed as xx, yy, zz, yz, xz and xy. The elastic dipole is minus the formation energy's slope in the strain, with the atoms' chemical potentials fixed. The relaxation volume is that energy's slope in the pressure, where 1 Å³ is 6.24 meV/GPa. It's the crystal's change of volume at a fixed number of sites. An atom's listed neighbours are only its nearest, and may leave out bonds that are over about a tenth longer. A charged defect's values depend on where its electrons go, and have the Fermi level tied to the valence band's top unless they name the conduction band. Where a strain splits either edge, dipoles and slopes take its mean, while the series takes the highest valence state and the lowest conduction one. Under biaxial strain the crystal is a film on the named plane with a free face, and under uniaxial stress a bar along the named direction with free sides, both by linear elasticity. Slopes are for the printed orientation under each equivalent plane or direction. The series takes at each sign the one that lowers the energy most, as if the defect could turn. Each charge is oriented and turned by itself, so the difference of two charges' printed slopes needn't be a level's. The values hold only for the printed form and its copies under the host's symmetry. Any form on an unlike site or along an unlike bond (basal instead of along c, or the reverse) wasn't strained, though it can lie close in energy and have slopes of the other sign.", "notes": [], "host_crystal": {"space_group": "P6_3mc", "a_b_c_Å": {"HSE06": [3.185, 3.185, 5.178], "DD-r²SCAN": [3.171, 3.171, 5.157], "r²SCAN": [3.184, 3.184, 5.184]}, "volume_per_atom_Å3": {"HSE06": 11.37, "DD-r²SCAN": 11.23, "r²SCAN": 11.38}, "bulk_modulus_GPa": {"HSE06": 199, "DD-r²SCAN": 209, "r²SCAN": 196}, "elastic_constants_in_HSE06_GPa": {"C11": 368, "C12": 134, "C13": 96, "C33": 402, "C44": 101, "C66": 117}, "band_gap_eV": {"HSE06": 3.22, "DD-r²SCAN": 3.81, "r²SCAN": 2.37}, "gap_under_pressure_meV_per_GPa": {"HSE06": 38.6, "DD-r²SCAN": 37.6, "r²SCAN": 35.7, "G₀W₀": 46.2}, "dipole_to_add_per_unit_charge_for_the_conduction_band_in_HSE06_eV": [5.9, 5.9, 11.2, 0.0, 0.0, 0.0]}, "states": [{"charge": 3, "net_spin_μB": 0, "structure_in_HSE06": {"point_group_within_0.1_Å": "3m", "in_words": "One W has 4 N at 1.86 to 1.87 Å, and lies on a site of Ga, which in the perfect crystal has 4 neighbours at a mean 1.95 Å.", "nearest_atoms_Å": ["W 0.00 0.00 0.00", "N 0.00 0.00 1.86", "N 1.54 -0.89 -0.58", "N 0.00 1.77 -0.58", "N -1.54 -0.89 -0.58"]}, "Bader_charges_and_volumes_in_HSE06": "W +2.57 e and 11.2 Å³; the perfect host's Ga +1.69 e and 9.1 Å³; the perfect host's N -1.69 e and 13.7 Å³", "elastic_dipole_eV": {"HSE06": [14.0, 14.0, 3.1, 0.0, 0.0, 0.0], "DD-r²SCAN": [14.7, 14.7, 3.2, 0.0, 0.0, 0.0], "r²SCAN": [15.0, 15.0, 3.4, 0.0, 0.0, 0.0]}, "relaxation_volume_Å3": {"HSE06": 8.3, "DD-r²SCAN": 8.3, "r²SCAN": 9.1}, "relaxation_volume_with_the_Fermi_level_at_the_conduction_band_Å3": {"HSE06": 26.9, "DD-r²SCAN": 26.4, "r²SCAN": 26.2}, "slopes_of_the_formation_energy": {"meV_per_%_of_biaxial_strain": {"(0 0 1)": {"HSE06": -266, "DD-r²SCAN": -278, "r²SCAN": -284}}, "meV_per_%_of_strain_under_uniaxial_stress": {"[1 0 0], [1 1 0], [0 1 0]": {"HSE06": -90, "DD-r²SCAN": -94, "r²SCAN": -96}}}}, {"charge": 2, "net_spin_μB": 1, "structure_in_HSE06": {"point_group_within_0.04_Å": "m", "in_words": "One W has 4 N at 1.91 to 1.94 Å, and lies on a site of Ga, which in the perfect crystal has 4 neighbours at a mean 1.95 Å. The largest moments, in μB, are 0.69 on W.", "nearest_atoms_Å": ["W 0.00 0.00 0.00", "N 1.55 -0.97 -0.55", "N -0.06 1.83 -0.54", "N -1.59 -0.93 -0.60", "N -0.01 -0.01 1.94"]}, "Bader_charges_and_volumes_in_HSE06": "W +2.31 e and 12.2 Å³", "elastic_dipole_eV": {"HSE06": [9.7, 10.7, 1.6, 0.2, 0.3, -0.9], "DD-r²SCAN": [10.2, 11.4, 1.8, 0.2, 0.4, -1.0], "r²SCAN": [10.4, 11.5, 2.1, 0.2, 0.4, -0.9]}, "relaxation_volume_Å3": {"HSE06": 5.9, "DD-r²SCAN": 6.0, "r²SCAN": 6.5}, "relaxation_volume_with_the_Fermi_level_at_the_conduction_band_Å3": {"HSE06": 18.3, "DD-r²SCAN": 18.0, "r²SCAN": 18.0}, "slopes_of_the_formation_energy": {"meV_per_%_of_biaxial_strain": {"(0 0 1)": {"HSE06": -196, "DD-r²SCAN": -208, "r²SCAN": -209}}, "meV_per_%_of_strain_under_uniaxial_stress": {"[1 0 0], [1 1 0]": {"HSE06": -60, "DD-r²SCAN": -62, "r²SCAN": -64}, "[0 1 0]": {"HSE06": -80, "DD-r²SCAN": -85, "r²SCAN": -85}}}}, {"charge": 1, "net_spin_μB": 2, "structure_in_HSE06": {"point_group_within_0.04_Å": "3m", "in_words": "One W has 4 N at 1.98 to 2.03 Å, and lies on a site of Ga, which in the perfect crystal has 4 neighbours at a mean 1.95 Å. The largest moments, in μB, are 1.44 on W.", "nearest_atoms_Å": ["W 0.00 0.00 0.00", "N 1.65 -0.95 -0.54", "N 0.00 1.90 -0.55", "N -1.65 -0.95 -0.54", "N 0.00 0.00 2.03"]}, "Bader_charges_and_volumes_in_HSE06": "W +2.01 e and 13.5 Å³", "elastic_dipole_eV": {"HSE06": [8.5, 8.5, 2.1, 0.0, 0.0, 0.0], "DD-r²SCAN": [9.1, 9.1, 2.6, 0.0, 0.0, 0.0], "r²SCAN": [8.9, 8.9, 2.7, 0.0, 0.0, 0.0]}, "relaxation_volume_Å3": {"HSE06": 5.1, "DD-r²SCAN": 5.3, "r²SCAN": 5.6}, "relaxation_volume_with_the_Fermi_level_at_the_conduction_band_Å3": {"HSE06": 11.3, "DD-r²SCAN": 11.3, "r²SCAN": 11.3}, "slopes_of_the_formation_energy": {"meV_per_%_of_biaxial_strain": {"(0 0 1)": {"HSE06": -160, "DD-r²SCAN": -170, "r²SCAN": -165}}, "meV_per_%_of_strain_under_uniaxial_stress": {"[1 0 0], [1 1 0], [0 1 0]": {"HSE06": -54, "DD-r²SCAN": -57, "r²SCAN": -56}}}}], "levels": [{"transition": "(+3/+2)", "above_the_valence_band_eV": {"HSE06": 1.45, "DD-r²SCAN": 1.59, "r²SCAN": 1.01}, "growth_of_its_distance_from_the_valence_band_meV_per_GPa": {"HSE06": -15, "DD-r²SCAN": -14, "r²SCAN": -16}, "growth_of_its_distance_from_the_conduction_band_meV_per_GPa": {"HSE06": 54, "DD-r²SCAN": 52, "r²SCAN": 52}}, {"transition": "(+2/+1)", "above_the_valence_band_eV": {"HSE06": 1.9, "DD-r²SCAN": 2.01, "r²SCAN": 1.4}, "growth_of_its_distance_from_the_valence_band_meV_per_GPa": {"HSE06": -5, "DD-r²SCAN": -4, "r²SCAN": -6}, "growth_of_its_distance_from_the_conduction_band_meV_per_GPa": {"HSE06": 43, "DD-r²SCAN": 42, "r²SCAN": 42}}], "agreement_of_the_methods": "Each of the defect's volumes and slopes has 3 methods. Of the 17 that aren't close to zero, they agree on every sign, and their range is a median 6% of the largest size. They agree on the order of the charges' volumes.", "series_in_HSE06": {"hydrostatic_pressure": {"volume_change_%": [-1.5, 0.0, 1.5], "pressure_GPa": [3.09, 0.0, -2.88], "band_gap_eV": [3.341, 3.225, 3.11], "charge_+3": {"change_in_formation_energy_meV": [157, 0, -152], "the_same_at_the_conduction_band_meV": [505, 0, -497], "mean_distance_from_W_to_its_4_nearest_N_Å": [1.863, 1.867, 1.871]}, "charge_+2": {"change_in_formation_energy_meV": [111, 0, -107], "the_same_at_the_conduction_band_meV": [343, 0, -337], "mean_distance_from_W_to_its_4_nearest_N_Å": [1.919, 1.924, 1.928]}, "charge_+1": {"change_in_formation_energy_meV": [97, 0, -93], "the_same_at_the_conduction_band_meV": [213, 0, -208], "mean_distance_from_W_to_its_4_nearest_N_Å": [1.984, 1.99, 1.996]}, "(+3/+2)_above_the_valence_band_eV": [1.402, 1.448, 1.493], "(+2/+1)_above_the_valence_band_eV": [1.883, 1.897, 1.911]}, "biaxial_strain_on_(0 0 1)": {"strain_%": [-2.0, -1.0, 0.0, 1.0, 2.0], "stress_GPa": [-9.77, -4.71, 0.0, 4.37, 8.4], "volume_change_per_unit_strain": 1.52, "band_gap_eV": [3.321, 3.282, 3.225, 3.094, 2.944], "rise_of_the_valence_top_beyond_its_mean_slope_meV": [15, 4, 0, 62, 137], "charge_+3": {"change_in_formation_energy_meV": [556, 273, 0, -86, -142], "the_same_at_the_conduction_band_meV": [844, 444, 0, -479, -985], "mean_distance_from_W_to_its_4_nearest_N_Å": [1.858, 1.862, 1.867, 1.871, 1.876]}, "charge_+2": {"change_in_formation_energy_meV": [409, 201, 0, -75, -130], "the_same_at_the_conduction_band_meV": [601, 315, 0, -337, -691], "mean_distance_from_W_to_its_4_nearest_N_Å": [1.913, 1.918, 1.924, 1.93, 1.935]}, "charge_+1": {"change_in_formation_energy_meV": [327, 162, 0, -100, -188], "the_same_at_the_conduction_band_meV": [423, 219, 0, -231, -468], "mean_distance_from_W_to_its_4_nearest_N_Å": [1.976, 1.983, 1.99, 1.998, 2.005]}, "(+3/+2)_above_the_valence_band_eV": [1.301, 1.376, 1.448, 1.459, 1.461], "(+2/+1)_above_the_valence_band_eV": [1.815, 1.858, 1.897, 1.873, 1.839]}, "uniaxial_stress_along_[1 0 0]_unless_another_is_named": {"strain_%": [-1.0, 0.0, 1.0], "stress_GPa": [-3.15, 0.0, 3.02], "volume_change_per_unit_strain": 0.52, "band_gap_eV": [3.206, 3.225, 3.166], "rise_of_the_valence_top_beyond_its_mean_slope_meV": [39, 0, 36], "charge_+3": {"change_in_formation_energy_meV": [204, 0, 14], "the_same_at_the_conduction_band_meV": [147, 0, -163], "mean_distance_from_W_to_its_4_nearest_N_Å": [1.865, 1.867, 1.868]}, "charge_+2": {"direction": ["[1 0 0]", null, "[0 1 0]"], "change_in_formation_energy_meV": [131, 0, -10], "the_same_at_the_conduction_band_meV": [93, 0, -128], "mean_distance_from_W_to_its_4_nearest_N_Å": [1.922, 1.924, 1.926]}, "charge_+1": {"change_in_formation_energy_meV": [92, 0, -20], "the_same_at_the_conduction_band_meV": [73, 0, -79], "mean_distance_from_W_to_its_4_nearest_N_Å": [1.988, 1.99, 1.993]}, "(+3/+2)_above_the_valence_band_eV": [1.375, 1.448, 1.425], "(+2/+1)_above_the_valence_band_eV": [1.858, 1.897, 1.887]}}, "run_times": ["HSE06 relaxation and search for lower states of the perfect supercell, in the DFT code (300 atoms): 44 s on one H100.", "HSE06 relaxation and search for lower states, in the DFT code, 3 runs (300 atoms): 54 to 106 s each on one H200.", "HSE06 relaxations and searches for lower states under strain of the perfect supercell, in the DFT code, 4 runs (300 atoms): 83 to 145 s each on one H200.", "HSE06 relaxations and searches for lower states under strain, in the DFT code, 3 runs (300 atoms): 327 to 862 s each on one H200.", "DD-r²SCAN relaxation and search for lower states of the perfect supercell, in the DFT code (300 atoms): 58 s on one H200.", "DD-r²SCAN relaxation and search for lower states, in the DFT code, 3 runs (300 atoms): 63 to 164 s each on one H200.", "r²SCAN relaxation and search for lower states of the perfect supercell, in the DFT code (300 atoms): 103 s on 32 vCPUs (AMD EPYC).", "r²SCAN relaxation and search for lower states, in the DFT code, 3 runs (300 atoms): 179 to 422 s each on 32 vCPUs (AMD EPYC)."]}